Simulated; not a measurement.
{"material": "P4/mmm Ba₂Nb₅O₉(001) on Pnma Sr₂Ge(001)", "family": "metals on semiconductors and insulators", "design": {"substrate": "Sr2Ge", "film": "Ba2Nb5O9", "fit": 1}, "method": "One abrupt interface between two stoichiometric slabs in vacuum, at 0 K, with the film strained to the substrate. Indices are on the axes of each space group's standard setting. Each crystal was relaxed beforehand in r²SCAN+rVV10 in VASP. The learned potential PET-MAD ranked its faces and endings, and with D3 chose the arrangement, and but for magnetic metals and some other magnets set the film's thinning and inner displacements and each slab's far face, which DFT holds as they are. r²SCAN+rVV10 in our DFT code (PAW, 480 eV, dipole correction) relaxed up to 6 Å on each side of the interface, and the same atoms of each slab alone, for up to three pairs of endings. The values are those of the pair with the highest work of separation less the cost of its two cuts, which is the potential's less what the bare slabs gain in DFT. Band edges are those of the unstrained bulk crystals in HSE06, plus any spin–orbit shift from r²SCAN in VASP, lined up by the atoms' potentials in each slab's middle, and followed to the interface along any field there.", "check_against_measurements": {"summary": "The barriers were compared with published measurements on 249 pairs, whatever face was measured and with a pair's two barriers related by its measured gap, and were 0.45 eV off for electrons and 0.53 for holes (root mean square), with the largest misses on wide gaps. Their differences between two substrates under one metal beat predicting none, though for electrons only narrowly without the gaps of over 5 eV, but those between two metals on one substrate didn't: they were 0.44 eV off against 0.38, though 70% of those measured at 0.2 eV or more had the right sign. The works were compared with those of 62 pairs, mostly from liquid drops on ceramics or glass and then raised by 28% (the median by which the solid metals' calculated surface energies exceed their liquids' measured surface tensions), and were 0.76 J/m² too high on average, most of all on nitrides, SiC and diamond, and their differences were worse than predicting none (1.04 against 0.54 J/m²). The dipole is unchecked. Where two metals' barriers were calculated to differ by 0.65 eV or more, the measured difference was typically a third of that, so a ranking of metals is the calculation's, and may not hold in real contacts. The 25 electron barriers that were calculated at 0.6 eV or less, with 1.5 eV or more for holes, were 0.5 eV too low on average. About a fifth of the library was added after this comparison: most of its magnets, ordered alloys and semimetals, every crystal of over 24 atoms, and those with Pr, Nd or a noble gas. Eleven electron barriers with those metals, seven of them Cr's, were then 0.77 eV off, or 0.43 without Cr on BN, which was 2.2 eV too low. Three more were stopped unfinished.", "properties": {"electron barrier": {"bar": "missed, with an error in a change of substrate of 0.63 eV, against a bar of 0.40 and 1.31 for predicting no change", "least_change_taken_as_resolved": "0.65 eV"}, "hole barrier": {"bar": "missed, with an error in a change of substrate of 0.80 eV, against a bar of 0.40 and 1.71 for predicting no change", "least_change_taken_as_resolved": "0.8 eV"}}, "failed": {"a barrier's change between two metals on one substrate": "an error of 0.44 eV, against a bar of 0.40 and 0.38 for predicting no change", "work of separation": "an error in a change of 1.04 J/m², against a bar of 0.45 and 0.54 for predicting no change"}}, "known_limit": "Against measurements of liquid metals on crystals with a gap, this method's works of separation did worse than predicting no change. They are those of ideal, clean faces, and can be many times the measured ones, above all on diamond, SiC and nitrides.", "warnings": ["Nothing tests how far the two crystals would react in time, or whether this interface could be grown. Other faces, endings or oxygen contents can give very different values."], "caution": "Some of these results are doubtful; see the notes after them.", "substrate": {"formula": "Sr2Ge", "space_group": "Pnma", "lattice_lengths_A": [8.11, 5.14, 9.569], "face": "(001)", "cells_in_the_ending": 1, "outer_planes_before_relaxing": "Sr, SrGe at 0.8 Å, SrGe at 2.5 Å", "on_the_relaxed_bare_face": "each element's outermost atom lies at a depth of 0.0 Å for Sr and 0.8 Å for Ge", "hse06_gap_eV": 0.78, "r2scan_rvv10_gap_without_spin_orbit_coupling_eV": 0.64, "spin_orbit_coupling_included": true, "bare_ionisation_energy_eV": 2.68, "bare_electron_affinity_eV": 1.89}, "film": {"formula": "Ba2Nb5O9", "space_group": "P4/mmm", "lattice_lengths_A": [4.168, 4.168, 12.203], "face": "(001)", "cells_in_the_ending": 1, "outer_planes_before_relaxing": "NbO₂, Nb₂O at 2.1 Å", "on_the_relaxed_bare_face": "each element's outermost atom lies at a depth of 0.0 Å for O, 0.1 Å for Nb and 6.0 Å for Ba", "note": "The lattice lengths are the unstrained crystal's, and the bare levels the strained film's.", "bare_work_function_eV": 3.24}, "fit": "7 cells of Ba₂Nb₅O₉(001) on 3 of Sr₂Ge(001), with [120] along [1-10], in 125.1 Å² and 202 atoms; the film is strained by +4.2% and −1.3% in the plane and −0.7% along its normal", "values": {"electron_barrier_eV": 0.57, "hole_barrier_eV": 0.22, "work_of_separation_J_per_m2": 1.96, "shortest_distance_across_A": 2.43, "interface_dipole_eV": 0.78}, "standard_errors": {}, "definitions": {"electron_barrier_eV": "The substrate's conduction edge less the Fermi level.", "hole_barrier_eV": "The Fermi level less the substrate's valence edge.", "work_of_separation_J_per_m2": "The energy to part the interface into two relaxed slabs, with the film still strained.", "shortest_distance_across_A": "The shortest distance between an atom of the substrate and one of the film.", "interface_dipole_eV": "How far joining raises the film's levels against the substrate's, from where a common vacuum level puts them."}, "search": ["the learned potential PET-MAD, with D3's dispersion, relaxed 32 placings of 2 pairs of endings, and has a work of separation of 2.05 J/m² for this one", "Sr₂Ge ends, before relaxing and in one cell of its face, in Sr, SrGe at 0.8 Å, SrGe at 2.5 Å", "Ba₂Nb₅O₉ ends, before relaxing and in one cell of its face, in NbO₂, Nb₂O at 2.1 Å"], "other_endings": ["in the same DFT with Ba₂Nb₅O₉ ending in BaO, NbO₂ at 2.1 Å, which ranks 1.23 J/m² behind: electron barrier 0.22 eV, hole barrier 0.57 eV, dipole −0.36 eV and work of separation 0.74 J/m², with a bare work function of 1.75 eV for Ba₂Nb₅O₉ and O–Sr nearest across (its joined cell's furthest atom, of Sr, moved 0.86 Å)"], "bonding": "shortest distance across 2.43 Å (O–Sr, the film's atom first); contacts within 1.17 times their covalent radii and 0.7 Å of both atoms' shortest: O–Sr 22.4 per nm² at 2.43–2.90 Å, Nb–Ge 2.4 per nm² at 2.76–2.88 Å", "structure": {"cell_A": [[5.14, 8.11, 0.0], [-10.28, 8.11, 0.0], [0.0, 0.0, 48.0]], "symbols": "Sr Ge Sr Sr Ge Sr Sr Ge Sr Sr Ge Sr Sr Ge Sr Sr Ge Sr Sr Ge Sr Sr Ge Sr Sr Ge Sr Sr Ge Sr Sr Ge Sr Sr Ge Sr Sr Ge Sr Sr Ge Sr Sr Ge Sr Sr Ge Sr Sr Ge Sr Sr Ge Sr Sr Ge Sr Sr Ge Sr Sr Ge Sr Sr Ge Sr Sr Ge Sr Sr Ge Sr Sr Ge Sr Sr Ge Sr Sr Ge Sr Sr Ge Sr Sr Ge Sr Sr Ge Sr Ba O Nb O O O Ba O O Nb Nb Nb O Nb O O Ba O Nb O O O Ba O O Nb Nb Nb O Nb O O Ba O Nb O O O Ba O O Nb Nb Nb O Nb O O Ba O Nb O O O Ba O O Nb Nb Nb O Nb O O Ba O Nb O O O Ba O O Nb Nb Nb O Nb O O Ba O Nb O O O Ba O O Nb Nb Nb O Nb O O Ba O Nb O O O Ba O O Nb Nb Nb O Nb O O", "substrate_atoms": 90, "positions_from_the_learned_potential_A": [[-1.28, 11.79, 6.97], [-3.86, 10.15, 7.77], [-3.86, 15.14, 7.62], [-1.29, 9.22, 9.37], [-6.43, 6.03, 9.41], [-3.86, 12.07, 10.22], [-9.0, 7.96, 11.66], [-1.29, 10.17, 12.36], [-6.43, 5.29, 12.59], [-3.86, 10.93, 14.09], [-3.86, 14.16, 14.31], [-1.29, 8.26, 15.01], [-1.29, 12.32, 16.45], [-3.86, 10.11, 17.15], [-3.86, 14.99, 17.37], [-1.29, 9.34, 18.88], [-6.43, 6.11, 19.1], [-3.86, 12.01, 19.8], [-9.0, 7.96, 21.23], [-1.29, 10.17, 21.93], [-6.43, 5.29, 22.15], [-3.86, 10.93, 23.66], [-3.86, 14.16, 23.88], [-1.3, 8.16, 24.86], [-1.56, 12.2, 25.82], [-3.62, 9.77, 26.63], [-8.96, 7.32, 26.66], [-1.71, 11.05, 29.29], [-6.51, 5.96, 28.18], [-4.02, 14.47, 29.75], [-6.42, 11.79, 6.97], [1.28, 2.04, 7.77], [1.28, 7.03, 7.62], [-6.43, 9.22, 9.37], [-6.43, 14.14, 9.41], [1.28, 3.96, 10.22], [1.29, 7.96, 11.66], [-6.43, 10.17, 12.36], [-6.43, 13.4, 12.59], [1.29, 2.82, 14.09], [1.29, 6.05, 14.31], [-6.43, 8.26, 15.01], [-6.43, 12.32, 16.45], [-9.0, 10.11, 17.15], [1.29, 6.88, 17.37], [-6.43, 9.34, 18.88], [3.86, 6.11, 19.1], [1.29, 3.9, 19.8], [1.29, 7.96, 21.23], [-6.43, 10.17, 21.93], [-6.43, 13.4, 22.15], [1.29, 2.82, 23.66], [1.29, 6.05, 23.88], [-6.17, 8.28, 24.82], [-6.44, 12.59, 25.96], [-8.62, 10.34, 26.96], [0.61, 7.73, 29.11], [-5.46, 8.73, 29.19], [3.57, 6.77, 28.08], [-7.69, 12.2, 29.44], [-1.28, 3.68, 6.97], [1.28, 10.15, 7.77], [-3.86, 7.03, 7.62], [-1.29, 1.11, 9.37], [-1.29, 6.03, 9.41], [-3.86, 3.96, 10.22], [-3.86, 7.96, 11.66], [-1.29, 2.06, 12.36], [-1.29, 5.29, 12.59], [1.29, 10.93, 14.09], [-3.86, 6.05, 14.31], [3.86, 8.26, 15.01], [-1.29, 4.21, 16.45], [1.29, 10.11, 17.15], [-3.86, 6.88, 17.37], [-1.29, 1.23, 18.88], [-1.29, 6.11, 19.1], [-3.86, 3.9, 19.8], [-3.86, 7.96, 21.23], [-1.29, 2.06, 21.93], [-1.29, 5.29, 22.15], [1.29, 10.93, 23.66], [-3.86, 6.05, 23.88], [3.19, 8.29, 25.32], [-0.4, 4.51, 26.35], [1.53, 10.76, 27.19], [-3.92, 5.89, 26.67], [-1.04, 1.72, 29.16], [-2.35, 8.12, 28.05], [-3.26, 5.22, 29.63], [-7.63, 12.2, 40.86], [3.36, 6.97, 41.03], [3.38, 6.98, 39.07], [-5.8, 13.36, 39.07], [1.53, 5.82, 39.09], [3.37, 6.98, 37.1], [-7.63, 12.2, 36.95], [-5.81, 13.35, 35.12], [1.53, 5.83, 35.08], [3.37, 6.98, 34.95], [-5.8, 13.34, 33.01], [1.47, 5.8, 32.99], [-7.65, 12.2, 32.95], [3.35, 6.99, 30.94], [-5.85, 13.29, 30.91], [1.5, 5.87, 30.85], [0.45, 7.57, 40.86], [1.16, 10.45, 41.03], [1.17, 10.46, 39.07], [2.28, 8.72, 39.07], [-0.67, 9.29, 39.09], [1.17, 10.45, 37.1], [0.44, 7.56, 36.95], [2.27, 8.72, 35.08], [-0.66, 9.3, 35.07], [1.17, 10.46, 34.94], [2.26, 8.74, 32.97], [-0.6, 9.34, 32.96], [0.43, 7.57, 32.96], [1.19, 10.46, 30.99], [2.28, 8.73, 30.81], [-0.61, 9.31, 30.83], [-1.02, 1.77, 40.86], [-0.31, 4.65, 41.03], [-0.29, 4.67, 39.07], [0.81, 2.93, 39.07], [-2.14, 3.5, 39.09], [-0.3, 4.66, 37.1], [-1.03, 1.77, 36.95], [0.8, 2.93, 35.1], [-2.14, 3.52, 35.08], [-0.3, 4.68, 34.95], [0.8, 2.93, 32.98], [-2.15, 3.5, 32.98], [-1.04, 1.77, 33.0], [-0.28, 4.7, 31.03], [0.79, 2.95, 30.83], [-2.08, 3.47, 30.86], [-1.76, 11.04, 40.86], [-6.18, 5.81, 41.03], [-6.17, 5.83, 39.07], [-5.07, 4.09, 39.07], [-2.87, 12.77, 39.09], [-6.18, 5.82, 37.1], [-1.76, 11.04, 36.95], [-5.07, 4.09, 35.1], [-2.87, 12.78, 35.11], [-6.16, 5.83, 34.95], [-5.05, 4.07, 32.98], [-2.93, 12.73, 33.01], [-1.76, 11.04, 32.96], [-6.19, 5.87, 30.95], [-5.09, 4.09, 30.85], [-2.86, 12.69, 30.91], [-3.22, 5.25, 40.86], [-2.51, 8.13, 41.03], [-2.5, 8.14, 39.07], [-1.39, 6.4, 39.07], [-4.34, 6.98, 39.09], [-2.51, 8.14, 37.1], [-3.23, 5.25, 36.95], [-1.4, 6.4, 35.09], [-4.33, 6.98, 35.09], [-2.5, 8.14, 34.94], [-1.39, 6.4, 32.97], [-4.35, 6.99, 32.99], [-3.24, 5.25, 32.84], [-2.47, 8.17, 30.91], [-1.37, 6.42, 30.82], [-4.38, 7.04, 30.87], [-3.96, 14.52, 40.86], [-8.39, 9.29, 41.03], [-8.37, 9.3, 39.07], [-7.27, 7.56, 39.07], [-10.22, 8.14, 39.09], [-8.38, 9.29, 37.1], [-3.96, 14.51, 36.95], [-7.27, 7.56, 35.11], [-10.21, 8.13, 35.1], [-8.38, 9.29, 34.96], [-7.28, 7.57, 33.0], [-10.19, 8.17, 33.0], [-3.98, 14.51, 32.87], [-8.39, 9.33, 31.04], [-7.29, 7.62, 30.88], [0.04, 0.11, 30.88], [-5.43, 8.73, 40.86], [-4.72, 11.6, 41.03], [-4.7, 11.62, 39.07], [-3.6, 9.88, 39.07], [-6.54, 10.45, 39.09], [-4.71, 11.61, 37.1], [-5.43, 8.72, 36.95], [-3.6, 9.88, 35.09], [-6.54, 10.46, 35.08], [-4.7, 11.62, 34.96], [-3.6, 9.88, 32.97], [-6.52, 10.47, 32.99], [-5.44, 8.72, 32.99], [-4.71, 11.56, 31.08], [-3.6, 9.88, 30.8], [-6.54, 10.43, 30.84]], "relaxed_positions_A": [[-1.28, 11.79, 6.97], [-3.86, 10.15, 7.77], [-3.86, 15.14, 7.62], [-1.29, 9.22, 9.37], [-6.43, 6.03, 9.41], [-3.86, 12.07, 10.22], [-9.0, 7.96, 11.66], [-1.29, 10.17, 12.36], [-6.43, 5.29, 12.59], [-3.86, 10.93, 14.09], [-3.86, 14.16, 14.31], [-1.29, 8.26, 15.01], [-1.29, 12.32, 16.45], [-3.86, 10.11, 17.15], [-3.86, 14.99, 17.37], [-1.29, 9.34, 18.88], [-6.43, 6.11, 19.1], [-3.86, 12.01, 19.8], [-9.0, 7.96, 21.23], [-1.29, 10.17, 21.93], [-6.43, 5.29, 22.15], [-3.86, 10.93, 23.66], [-3.86, 14.16, 23.88], [-1.33, 8.16, 24.84], [-1.53, 12.21, 25.84], [-3.66, 9.86, 26.67], [-8.95, 7.29, 26.61], [-1.72, 11.09, 29.31], [-6.41, 5.98, 28.2], [-4.01, 14.51, 29.67], [-6.42, 11.79, 6.97], [1.28, 2.04, 7.77], [1.28, 7.03, 7.62], [-6.43, 9.22, 9.37], [-6.43, 14.14, 9.41], [1.28, 3.96, 10.22], [1.29, 7.96, 11.66], [-6.43, 10.17, 12.36], [-6.43, 13.4, 12.59], [1.29, 2.82, 14.09], [1.29, 6.05, 14.31], [-6.43, 8.26, 15.01], [-6.43, 12.32, 16.45], [-9.0, 10.11, 17.15], [1.29, 6.88, 17.37], [-6.43, 9.34, 18.88], [3.86, 6.11, 19.1], [1.29, 3.9, 19.8], [1.29, 7.96, 21.23], [-6.43, 10.17, 21.93], [-6.43, 13.4, 22.15], [1.29, 2.82, 23.66], [1.29, 6.05, 23.88], [-6.16, 8.27, 24.79], [-6.29, 12.49, 26.06], [-8.52, 10.29, 27.05], [0.57, 7.75, 29.15], [-5.48, 8.8, 29.18], [3.54, 6.84, 28.08], [-7.67, 12.25, 29.44], [-1.28, 3.68, 6.97], [1.28, 10.15, 7.77], [-3.86, 7.03, 7.62], [-1.29, 1.11, 9.37], [-1.29, 6.03, 9.41], [-3.86, 3.96, 10.22], [-3.86, 7.96, 11.66], [-1.29, 2.06, 12.36], [-1.29, 5.29, 12.59], [1.29, 10.93, 14.09], [-3.86, 6.05, 14.31], [3.86, 8.26, 15.01], [-1.29, 4.21, 16.45], [1.29, 10.11, 17.15], [-3.86, 6.88, 17.37], [-1.29, 1.23, 18.88], [-1.29, 6.11, 19.1], [-3.86, 3.9, 19.8], [-3.86, 7.96, 21.23], [-1.29, 2.06, 21.93], [-1.29, 5.29, 22.15], [1.29, 10.93, 23.66], [-3.86, 6.05, 23.88], [3.22, 8.23, 25.25], [-0.17, 4.65, 26.48], [1.36, 10.78, 27.48], [-3.81, 5.9, 26.67], [-1.02, 1.8, 29.14], [-2.39, 8.22, 28.09], [-3.25, 5.26, 29.6], [-7.63, 12.26, 40.87], [3.36, 7.02, 41.03], [3.38, 7.04, 39.08], [-5.8, 13.41, 39.08], [1.53, 5.87, 39.1], [3.37, 7.03, 37.11], [-7.64, 12.25, 36.96], [-5.81, 13.41, 35.12], [1.53, 5.88, 35.1], [3.37, 7.04, 34.97], [-5.82, 13.42, 33.02], [1.53, 5.89, 33.01], [-7.65, 12.25, 32.98], [3.36, 7.03, 30.95], [-5.83, 13.36, 30.94], [1.51, 5.89, 30.89], [0.44, 7.62, 40.87], [1.16, 10.5, 41.03], [1.17, 10.52, 39.08], [2.27, 8.78, 39.08], [-0.67, 9.35, 39.1], [1.16, 10.51, 37.11], [0.44, 7.62, 36.96], [2.27, 8.78, 35.09], [-0.67, 9.35, 35.09], [1.17, 10.51, 34.96], [2.28, 8.77, 32.98], [-0.67, 9.35, 32.98], [0.44, 7.62, 32.97], [1.2, 10.51, 30.99], [2.28, 8.78, 30.85], [-0.62, 9.36, 30.88], [-1.02, 1.83, 40.87], [-0.31, 4.71, 41.03], [-0.3, 4.72, 39.08], [0.81, 2.98, 39.08], [-2.14, 3.56, 39.1], [-0.31, 4.72, 37.11], [-1.03, 1.83, 36.96], [0.8, 2.98, 35.1], [-2.14, 3.57, 35.09], [-0.3, 4.72, 34.97], [0.8, 2.98, 33.0], [-2.13, 3.56, 33.0], [-1.03, 1.83, 32.99], [-0.28, 4.74, 31.0], [0.8, 3.0, 30.87], [-2.09, 3.53, 30.89], [-1.76, 11.1, 40.87], [-6.19, 5.87, 41.03], [-6.17, 5.88, 39.08], [-5.07, 4.14, 39.08], [-2.87, 12.83, 39.1], [-6.18, 5.87, 37.11], [-1.76, 11.09, 36.96], [-5.07, 4.14, 35.1], [-2.87, 12.83, 35.11], [-6.17, 5.88, 34.97], [-5.07, 4.14, 32.99], [-2.87, 12.82, 33.02], [-1.76, 11.09, 32.97], [-6.18, 5.9, 30.94], [-5.07, 4.13, 30.89], [-2.88, 12.76, 30.93], [-3.23, 5.3, 40.87], [-2.52, 8.18, 41.03], [-2.5, 8.2, 39.08], [-1.4, 6.46, 39.08], [-4.34, 7.03, 39.1], [-2.51, 8.19, 37.11], [-3.23, 5.3, 36.96], [-1.4, 6.46, 35.09], [-4.33, 7.04, 35.11], [-2.5, 8.19, 34.96], [-1.4, 6.47, 32.98], [-4.34, 7.04, 33.01], [-3.23, 5.3, 32.93], [-2.48, 8.21, 30.91], [-1.38, 6.46, 30.85], [-4.36, 7.08, 30.92], [-3.96, 14.57, 40.87], [-8.39, 9.34, 41.03], [-8.37, 9.36, 39.08], [-7.27, 7.62, 39.08], [-10.22, 8.19, 39.1], [-8.38, 9.35, 37.11], [-3.97, 14.57, 36.96], [-7.28, 7.61, 35.11], [-10.22, 8.19, 35.1], [-8.38, 9.35, 34.97], [-7.26, 7.62, 33.01], [-10.22, 8.2, 33.0], [-3.97, 14.56, 32.95], [-8.39, 9.38, 31.04], [-7.3, 7.65, 30.92], [0.06, 0.14, 30.9], [-5.43, 8.78, 40.87], [-4.72, 11.66, 41.03], [-4.7, 11.67, 39.08], [-3.6, 9.94, 39.08], [-6.55, 10.51, 39.1], [-4.71, 11.67, 37.11], [-5.43, 8.78, 36.96], [-3.6, 9.93, 35.08], [-6.54, 10.51, 35.1], [-4.7, 11.67, 34.97], [-3.6, 9.92, 32.98], [-6.55, 10.5, 33.01], [-5.44, 8.77, 32.98], [-4.71, 11.62, 31.06], [-3.61, 9.94, 30.85], [-6.54, 10.49, 30.88]], "largest_force_eV_per_A": 0.109}, "notes_on_the_results": {"warnings": ["The joined cell has rearranged, moving an atom of Sr in Sr₂Ge by 2.5 Å, and another search could end elsewhere.", "Relaxation hadn't settled in the joined cell (0.11 eV/Å)."]}, "run_times": ["structure search with the learned potential PET-MAD and D3 (202 atoms): 535 s on 16 vCPUs (AMD EPYC).", "r²SCAN+rVV10 potentials and edges of a bulk crystal in our DFT code (12 atoms): 7 s on 16 vCPUs (AMD EPYC).", "HSE06 band edges of a bulk crystal in our DFT code (12 atoms): 15 s on 16 vCPUs (Intel Xeon).", "r²SCAN+rVV10 relaxation of a slab in our DFT code, 5 runs (112 to 202 atoms): 415 to 11,366 s each on 16 vCPUs (AMD EPYC, Intel Xeon).", "r²SCAN+rVV10 single point of a slab in our DFT code (202 atoms): 3,818 s on 60 vCPUs (Intel Xeon).", "r²SCAN+rVV10 relaxation of a slab in our DFT code, 2 runs (90 to 202 atoms): 121 to 722 s each on 16 vCPUs (AMD EPYC, Intel Xeon).", "r²SCAN+rVV10 single point of a slab in our DFT code (90 atoms): 113 s on 16 vCPUs (AMD EPYC).", "r²SCAN+rVV10 single point of a slab in our DFT code, 2 runs (112 atoms): 614 to 912 s each on 16 vCPUs (AMD EPYC, Intel Xeon).", "r²SCAN+rVV10 single point of a slab in our DFT code (202 atoms): 766 s on 60 vCPUs (Intel Xeon)."]}